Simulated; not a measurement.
{"formula": "RaHgF5", "space_group": "Immm", "property": "magnetic ground state among collinear orders", "method": {"name": "r²SCAN", "program": "dft", "known_error": "On oxides and halides that come out as metals without a U in our tests, it told rightly whether a magnet has a net moment or is an antiferromagnet in 25 of 44, and gave moments to 32 of 38 that have no magnetic order."}, "notes": ["The moments are spins alone, and a site's is that within a sphere whose radius is about 0.4 of its atom's shortest bond.", "A label such as F1 counts that element's sites, in the structure's order.", "The values with spin–orbit coupling rest on a further run, with no atom moved and the spins started along c. All the others leave it out.", "Nearly all the compounds of Ra from which the hull is built are copies of like elements' compounds, so a missing competing phase is likelier than usual.", "Without a U, r²SCAN can turn an insulating oxide or halide with moments into a metal.", "r²SCAN can give a metal moments that are too large, or that the real one lacks, and can choose the wrong order."], "caution": "Some of these results are doubtful; see the notes after them.", "values": {"magnetic_order": "antiferromagnetic", "kind_of_order_is_decided_in_this_method": true, "net_moment_μB_per_formula_unit": 0.0, "site_moments_μB": {"Hg": [0.32, -0.32], "F1": [0.11, -0.11], "F2": [0.11, -0.11], "F3": [0.15, -0.15]}, "with_spin_orbit": {"sizes_of_spin_moments_μB": {"Hg": 0.31, "F": 0.12}}, "without_it_on_the_same_k_points": {"sizes_of_spin_moments_μB": {"Hg": 0.32, "F": 0.13}}, "list_of_orders": [{"order": "the ground state's order (spins opposed in none of the Hg–Hg pairs at 4.64 Å, half at 6.32 Å and none at 7.08 Å)", "energy_meV_per_magnetic_atom": -4.7}, {"order": "spins opposed in none of the Hg–Hg pairs at 4.64 Å, half at 6.32 Å and all at 7.08 Å", "energy_meV_per_magnetic_atom": -0.6}, {"order": "spins opposed in none of the Hg–Hg pairs at 4.64 Å, all at 6.32 Å and none at 7.08 Å", "energy_meV_per_magnetic_atom": -0.1}, {"order": "parallel spins", "energy_meV_per_magnetic_atom": 0}, {"order": "spins opposed in all of the Hg–Hg pairs at 4.64 Å, half at 6.32 Å and none at 7.08 Å", "energy_meV_per_magnetic_atom": 7.1}]}, "structure": {"cell": {"a": 4.642, "b": 7.082, "c": 9.373}, "sites": [["Ra", "2a", 0, 0, 0], ["Hg", "2c", 0.5, 0.5, 0], ["F", "2d", 0.5, 0, 0.5], ["F", "4h", 0, 0.3056, 0.5], ["F", "4i", 0, 0, 0.281]], "relaxed_in": "r²SCAN", "starting_structure": "a guess, made by putting other elements into another crystal's structure, with its cell estimated from like compounds, by learned potentials and a fit to DFT's volumes"}, "ground_state": {"method": "r²SCAN", "program": "dft", "energy_above_hull_meV_per_atom": 70}, "notes_on_the_results": {"notes": ["By their coarse meshes of k-points, the list's energies can be several meV off.", "Spins are parallel out to 4.64 Å, and opposed in half of the Hg–Hg pairs at 6.32 Å and in none at 7.08 Å. The spins form (001) layers 4.7 Å apart, two up and two down. The pairs that F bridges at over 140° are Hg–F–Hg at 4.64 Å (180°), all parallel.", "This is the lowest state found from eight collinear starts. The list's distances and energies, per Hg, are from rougher runs with fewer k-points, on the structure relaxed from parallel spins. With the full k-points, and relaxed only where that promised a gain, this state lies 4.4 meV per Hg below parallel spins. Relaxing this order promised next to no gain, so its structure is the one to which the parallel start relaxed. The list leaves out further states, from +11.5 up."]}}